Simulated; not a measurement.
{"series": "Adsorption of HCl on monoclinic HfO₂(-111)", "what_changes": "how the surface is ended", "about": "These values are gathered from the members' own records, and the series may have further members that aren't given here. A pair of members is compared in the methods that have both. The methods disagree on it if two put it in opposite orders, each by more than any stated margin, and it's otherwise too close to tell if one is within that margin. Signs are counted likewise. A percentage is null where the mean size is within the margin. Agreement between methods doesn't show that they're right.", "quantities": [{"quantity": "adsorption energy, in eV", "methods_and_checks": ["Plane-wave PAW DFT, with one adsorbate in a periodic slab's cell. A learned potential proposed the poses, r²SCAN+rVV10 relaxed the best, and the other functionals took its lowest structure, which they relaxed again on metals and left as it was elsewhere, so another form may be lower in them. Each value is for the lowest structure found in which the adsorbate stays whole, counted from the clean slab and the free adsorbate, and is negative for binding. A member that reacted in every start, or in effect in its lowest structure, is missing. Reactions weren't searched for and no barrier was calculated, so a member with no remark on a lower product may be only metastable too. Members can also differ in their cell, as each one's coverage shows, and unlike surfaces in their slab's thickness and in how fully they're ended."], "members": [{"member": "chlorinated monoclinic HfO₂(-111), with 2.3 terminal Cl and 6.9 bridging Cl per nm²", "note": "0.8 per nm²; hydrogen-bonded; its class is unchecked against measurements", "r²SCAN+rVV10": -0.28, "rev-vdW-DF2": -0.26, "RPBE-D3": -0.25, "HSE06-D3": -0.32, "ωB97M-V": -0.28}, {"member": "fluorinated monoclinic HfO₂(-111), with 18.3 F per nm²", "note": "0.8 per nm²; Cl bonded to the surface's Hf at 3.02 Å, hydrogen-bonded, with 1 Hf–F bond of the slab opened; counted from a metastable form of the clean slab; its class is unchecked against measurements", "r²SCAN+rVV10": -0.4, "rev-vdW-DF2": -0.28, "RPBE-D3": -0.14, "HSE06-D3": -0.42, "ωB97M-V": -0.36}, {"member": "hydroxylated monoclinic HfO₂(-111), with 2.3 terminal OH and 2.3 bridging OH per nm²", "note": "0.8 per nm²; Cl bonded to the surface's Hf at 3.02 Å, hydrogen-bonded; the search also met a lower product of a reaction, at -1.68 eV in r²SCAN+rVV10; its class is unchecked against measurements", "r²SCAN+rVV10": -0.61, "rev-vdW-DF2": -0.51, "RPBE-D3": -0.47, "HSE06-D3": -0.6, "ωB97M-V": -0.59}, {"member": "hydroxylated monoclinic HfO₂(-111), with 2.3 terminal OH, 2.3 bridging OH and 2.3 H₂O per nm²", "note": "0.8 per nm²; hydrogen-bonded; the search also met a lower product of a reaction, at -1.73 eV in r²SCAN+rVV10; its class is unchecked against measurements", "r²SCAN+rVV10": -0.46, "rev-vdW-DF2": -0.4, "RPBE-D3": -0.38, "HSE06-D3": -0.45, "ωB97M-V": -0.33}], "agreement": {"margin": 0.05, "all methods": {"on_each_member's_sign": {"agree": 4, "disagree": 0}, "on_each_pair's_order": {"agree": 3, "disagree": 1, "too_close_to_tell": 2}}, "rev-vdW-DF2 against r²SCAN+rVV10": {"on_each_member's_sign": {"agree": 4, "disagree": 0}, "on_each_pair's_order": {"agree": 5, "disagree": 0, "too_close_to_tell": 1}, "mean_difference": 0.075, "mean_absolute_difference_as_percent_of_the_mean_size": 17.1, "mean_absolute_difference_in_changes_between_members_as_percent_of_their_mean_size": 32.4}, "RPBE-D3 against r²SCAN+rVV10": {"on_each_member's_sign": {"agree": 4, "disagree": 0}, "on_each_pair's_order": {"agree": 5, "disagree": 1}, "mean_difference": 0.128, "mean_absolute_difference_as_percent_of_the_mean_size": 29.1, "mean_absolute_difference_in_changes_between_members_as_percent_of_their_mean_size": 71.4}, "HSE06-D3 against r²SCAN+rVV10": {"on_each_member's_sign": {"agree": 4, "disagree": 0}, "on_each_pair's_order": {"agree": 5, "disagree": 0, "too_close_to_tell": 1}, "mean_difference": -0.01, "mean_absolute_difference_as_percent_of_the_mean_size": 4.6, "mean_absolute_difference_in_changes_between_members_as_percent_of_their_mean_size": 17.1}, "ωB97M-V against r²SCAN+rVV10": {"on_each_member's_sign": {"agree": 4, "disagree": 0}, "on_each_pair's_order": {"agree": 4, "disagree": 0, "too_close_to_tell": 2}, "mean_difference": 0.0475, "mean_absolute_difference_as_percent_of_the_mean_size": 10.9, "mean_absolute_difference_in_changes_between_members_as_percent_of_their_mean_size": 39.0}}}]}